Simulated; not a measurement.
{"reaction": "Zn(C2H5)2 + (CH3)2NNH2 → Zn(CH3N(CH3)NH)(C2H5) + C2H6", "what": "Protolysis in the gas: the CH3N(CH3)NH of (CH3)2NNH2 takes the place of C2H5 on Zn, and that leaves with its H.", "about": "One reaction of two uncharged molecules in the gas. The first is a precursor for atomic layer or chemical vapour deposition, a fragment of one or the product of its earlier exchanges, and the other a co-reactant, etchant, by-product or radical that it may meet. Such reactions run where doses overlap, and are only analogues of those on a surface. The reaction was listed by rule, so the same pair may react faster in another way, and its molecules may never have been made. Each is taken as a monomer, though some, such as BH3 and many of Al's, dimerise. Formulas show which atoms are joined, and no multiple bonds.", "method": {"program": "PySCF 2.15.1, in Gaussian basis sets with density fitting. Elements beyond Kr have scalar-relativistic core potentials, and lighter ones no relativity.", "search": "The learned potential OrbMol-v2 searched each molecule's shapes, conformers and spins. It sought the path from random guesses with the bonds half made, and by drawing the free molecules together, and followed each saddle down on both sides. Isomers of one complex are taken to interconvert freely.", "structures": "The lowest few forms of each molecule and the lowest path's saddles were relaxed in ωB97X-D3(BJ), in def2-TZVP with def2-SVP on C and H. So were that path's intermediates, and the reactants' complex and the deepest one where the potential binds them by over 34 kJ/mol, in one whole spin. That functional also gave the harmonic vibrations (by finite differences), the dipoles, the Mayer bond orders and the Hirshfeld charges, whose free atoms are spherical, spin-restricted Hartree–Fock ones.", "energies": "Single points on those structures in def2-TZVPD, with no counterpoise correction. ωB97M-V is the main method, and each molecule has the spin that is lowest in it. Open shells are unrestricted, and so is a singlet saddle, pair's complex or molecule with a partly filled d shell, where ωB97X-D3(BJ) finds that lower. Those states were tested for stability only in that functional, from which the others start. The d⁰ molecules of Cr, Ru and Os were tested too, unless a doubt says otherwise, but are taken as open shells only where all four functionals prefer that by 8 kJ/mol or more, since exact exchange favours it. Other singlet molecules are restricted and untested. r²SCAN has no exact exchange, and usually puts barriers too low. Spin–orbit coupling is left out, but for the levels of free O, OH and halogen atoms, which are from separate first-order PBE0 runs in our DFT code.", "CCSD(T)": "On restricted Hartree–Fock orbitals with a frozen core, in def2-TZVPP, plus MP2's change on going to def2-QZVPP. It isn't extrapolated to a complete basis. Transition metals' outer s and p shells, and the d shells of Ga to Br and In to I, are correlated in these valence bases with no counterpoise correction, which overbinds their saddles and complexes (by up to 26 kJ/mol, or 39%, in a few tests in MP2).", "thermal_terms": "Ideal gases at 1 bar, of rigid rotors with unscaled harmonic vibrations, each in one conformer. The entropy of modes under about 100 cm⁻¹ is damped by Grimme's formula. All the methods share these terms.", "rates": "Transition-state theory from the free reactants over each saddle, with Eckart's tunnelling. That is in series with their meeting, as hard spheres 5 Å across, and with the products' parting, by detailed balance with such a meeting (or for a single product, with its falling apart at kT/h). They're forward rates, in the limit of high pressure, with any complex in a steady state. An error of 10 kJ/mol changes one eightfold at 300 °C. The shared entropies' error can be tenfold too, and isn't in the spread."}, "known_errors": ["Against measurements on small molecules, ωB97M-V missed three of our five marks. Its reaction enthalpies are off by 7 kJ/mol on average (8%) in 27 cases with no transition metal, which passed, and by 20 (24%) in 14 with one, which missed. Its 16 rates of abstraction are off threefold on average, which passed. Its 12 other rates are off twentyfold, and their changes between like cases by 106%, which missed. The worst are its only two of transition metals: Ti(NMe2)4 with NH3 is ten million times too slow, for no known reason, and Fe(CO)4 with H2, which changes spin, 20,000 times too fast. Its 20 activation energies are off by 7 kJ/mol (42%), which missed. In that order CCSD(T), which lacks that Ti case, is off by 6%, 16%, elevenfold, eightfold and 21%. Four more cases have no calculated rate. Nearly all the rates are of silanes and germanes, and none is of Mo, W, Ru, Rh or Ir, nor of an exchange between centres, a silylation, an addition to an oxo or a transfer of O.", "In 47 random cases with a rate, most of them small, a separate search from other random starts gave one over ten times higher in 1 (2%), by 300,000 times, and over ten times lower in 2.", "DFT refines only the potential's lowest saddle for a stage, unless that fails. "], "molecules": {"Zn(C2H5)2": {"spin": "singlet", "reacting_bonds": ["Zn–C 1.96 Å, order 0.97"], "charges_e": ["Zn +0.48"], "dipole_D": 0.13, "symmetry_number": 2}, "(CH3)2NNH2": {"spin": "singlet", "reacting_bonds": ["H–N 1.01 Å, order 0.99"], "dipole_D": 1.7, "symmetry_number": 1}, "Zn(CH3N(CH3)NH)(C2H5)": {"spin": "singlet", "reacting_bonds": ["Zn–N 1.82 Å, order 0.93; summed over that group's 2 donor atoms, 0.97"], "charges_e": ["Zn +0.51"], "dipole_D": 0.68, "symmetry_number": 1}, "C2H6": {"spin": "singlet", "reacting_bonds": ["H–C 1.10 Å, order 0.98"], "dipole_D": 0.0, "symmetry_number": 6}}, "reaction_enthalpy_at_298_K_kJ_mol": {"ωB97M-V": -50.3, "PW6B95-D3(BJ)": -51.1, "PBE0-D3(BJ)": -48.1, "r²SCAN-D4": -53.6, "CCSD(T)": -52.3, "range": "5.5 kJ/mol, 11% of their mean size", "signs": "agree"}, "of_which_zero_point_kJ_mol": -2.3, "reaction_entropy_at_298_K_J_mol_K": -17.1, "ωB97M-V_reaction_free_energy_at_1_bar_kJ_mol": {"100 °C": -43.5, "200 °C": -41.1, "300 °C": -38.6, "400 °C": -36.1}, "paths": [{"whole_spin": "singlet", "tries": 176, "path": "The lowest found. A lower one may exist.", "stages": [{"saddle_between": "the reactants' complex and the products' complex, by descents on the potential, whose saddle is like this one", "imaginary_mode_cm-1": "1556i", "enthalpy_over_the_free_reactants_at_298_K_kJ_mol": {"ωB97M-V": 90.3, "PW6B95-D3(BJ)": 91.9, "PBE0-D3(BJ)": 79.7, "r²SCAN-D4": 71.2, "range": "20.7 kJ/mol, 25% of their mean size", "signs": "agree"}, "of_which_zero_point_kJ_mol": -10.8, "entropy_at_298_K_J_mol_K": -174.5, "parting": ["Zn–C 2.24 Å, order 0.47", "H–N 1.31 Å, order 0.38"], "forming": ["Zn–N 2.03 Å, order 0.45; summed over that group's 2 donor atoms, 0.53", "H–C 1.45 Å, order 0.47"], "other_bonds_between_the_two": ["Zn–H 1.85 Å, order 0.14"], "charge_on_the_first_reactants_atoms_e": 0.06, "structure_Å": "Zn 0.00 0.00 0.00; C -1.26 -1.83 -0.26; H -0.31 -2.38 -0.38; H -1.85 -2.48 0.41; C -1.97 -1.69 -1.62; H -1.35 -1.14 -2.35; H -2.92 -1.13 -1.52; H -2.22 -2.66 -2.08; C 1.66 0.52 -0.90; H 1.49 1.47 -1.44; H 2.42 0.76 -0.13; C 2.20 -0.55 -1.86; H 1.48 -0.79 -2.66; H 3.13 -0.24 -2.36; H 2.42 -1.50 -1.34; C -0.18 1.17 3.13; H -0.90 1.96 3.42; H 0.53 1.60 2.40; H 0.37 0.85 4.02; N -0.85 0.02 2.53; C -1.78 -0.61 3.45; H -2.60 0.09 3.75; H -2.23 -1.49 2.98; H -1.25 -0.93 4.36; N -1.50 0.38 1.31; H -1.59 -0.72 0.62; H -2.22 1.09 1.46"}], "lowest_complexes_found": [{"what": "the reactants' complex", "enthalpy_over_the_free_reactants_at_298_K_kJ_mol": {"ωB97M-V": -46.6, "PW6B95-D3(BJ)": -40.2, "PBE0-D3(BJ)": -43.1, "r²SCAN-D4": -46.6, "range": "6.4 kJ/mol, 15% of their mean size", "signs": "agree"}, "entropy_at_298_K_J_mol_K": -176.1, "parting": ["Zn–C 1.99 Å, order 0.94", "H–N 1.01 Å, order 0.98"], "forming": ["Zn–N 2.31 Å, order 0.18", "H–C 2.51 Å, order 0.02"], "charge_on_the_first_reactants_atoms_e": -0.15}]}], "rates": {"°C": [100, 200, 300, 400], "log10_rate_constant_cm3_per_molecule_and_s": {"ωB97M-V": [-27.4, -25.1, -23.5, -22.3], "PW6B95-D3(BJ)": [-27.7, -25.3, -23.6, -22.4], "PBE0-D3(BJ)": [-26.0, -23.9, -22.5, -21.5], "r²SCAN-D4": [-24.8, -23.0, -21.7, -20.8], "range": [2.9, 2.3, 1.9, 1.6]}, "ωB97M-V_log10_chance_per_collision": [-18.0, -15.7, -14.1, -12.9], "ωB97M-V_limited_at_300_°C_by": "a saddle", "ωB97M-V_tunnelling_factor_at_the_highest_saddle": [7.7, 3.0, 2.1, 1.7]}, "run_times": ["search over shapes, conformers and spins, with the learned potential OrbMol-v2, 4 runs (8 to 19 atoms): 12 to 83 s each on 4 vCPUs (AMD EPYC, Intel Xeon).", "ωB97X-D3(BJ) relaxations and vibrations, and single points in four functionals, in PySCF, 2 runs (15 to 19 atoms): 303 to 1,294 s each on 8 vCPUs (AMD EPYC, Intel Xeon).", "ωB97X-D3(BJ) relaxations and vibrations, and single points in four functionals, in PySCF, 2 runs (8 to 12 atoms): 34 to 291 s each on 4 vCPUs (AMD EPYC).", "search for a reaction's path, with the learned potential OrbMol-v2, 2 runs (27 atoms): 1,025 to 1,104 s each on 16 vCPUs (AMD EPYC).", "ωB97X-D3(BJ) saddle search and vibrations, and single points in four functionals, in PySCF (27 atoms): 2,716 s on 8 vCPUs (AMD EPYC).", "ωB97X-D3(BJ) relaxation of a complex, its vibrations, and single points in four functionals, in PySCF (27 atoms): 2,594 s on 8 vCPUs (AMD EPYC).", "CCSD(T) in a triple-zeta basis, and MP2 in that and a quadruple-zeta one, in PySCF (15 atoms): 1,568 s on 16 vCPUs (AMD EPYC).", "CCSD(T) in a triple-zeta basis, and MP2 in that and a quadruple-zeta one, in PySCF (12 atoms): 357 s on 8 vCPUs (AMD EPYC).", "CCSD(T) in a triple-zeta basis, and MP2 in that and a quadruple-zeta one, in PySCF (19 atoms): 3,120 s on 32 vCPUs (Intel Xeon).", "CCSD(T) in a triple-zeta basis, and MP2 in that and a quadruple-zeta one, in PySCF (8 atoms): 32 s on 4 vCPUs (Intel Xeon)."]}